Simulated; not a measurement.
{"formula": "PtTi3Se6", "space_group": "R-3", "property": "plasma frequency and Fermi velocity", "method": {"name": "r²SCAN", "program": "The DFT code and BoltzTraP2 26.3.1", "known_error": "In our tests on 28 metals, its plasma frequencies missed the measured ones by 13% in the median and were mostly too high, most of all in the magnets Fe and FeSn, at 1.7 and 2.6 times the measured."}, "notes": ["BoltzTraP2 interpolated the bands from 455 irreducible k-points. The sums over the Fermi surface are at 300 K, without spin–orbit coupling. The plasma frequency is Drude's, unscreened. All electrons are taken to have one mean free path λ, which isn't calculated. Correlations that make electrons heavier are left out."], "values": {"plasma_frequency_eV": 2.07, "rms_fermi_velocity_1e5_m_per_s": 3.16, "resistivity_times_mean_free_path_1e-16_ohm_m2": 38.6, "lowest_plasma_frequency_eV": 1.95, "highest_plasma_frequency_eV": 2.12, "resistivity_times_mean_free_path_along_best_axis_1e-16_ohm_m2": 37.8, "resistivity_times_mean_free_path_along_worst_axis_1e-16_ohm_m2": 40.2}, "structure": {"cell": {"a": 6.205, "c": 18.334}, "sites": [["Pt", "3a", 0, 0, 0], ["Ti", "3b", 0, 0, 0.5], ["Ti", "6c", 0, 0, 0.1659], ["Se", "18f", 0, 0.3397, 0.9167]], "relaxed_in": "r²SCAN", "starting_structure": "a guess, made by putting other elements into a known structure and scaling its cell"}, "ground_state": {"method": "r²SCAN", "program": "dft", "energy_above_hull_meV_per_atom": 94, "magnetic_order": "none"}, "notes_on_the_results": {"notes": ["The plasma frequency is 2.12 eV in the ab plane and 1.95 along c, with a root mean square of 2.07. On their own k-mesh, these sums have 0.33 states per eV and atom at the Fermi level.", "The resistivity times λ is 37.8 × 10⁻¹⁶ Ω m² in the ab plane and 40.2 along c, with a harmonic mean of 38.6."]}, "run_times": {"this_property": ["r²SCAN single point with band energies, 5 runs (10 atoms, 245 k-points): from 9 s (bands at 74 k-points) to 28 s (bands at 455 k-points) on 16 vCPUs (AMD EPYC), summing to 94 s.", "BoltzTraP2, band interpolation and Boltzmann transport, 3 runs (10 atoms, 5 bands): from 4 s (74 irreducible k-points) to 5 s (455 irreducible k-points) on 4 vCPUs (AMD EPYC), summing to 13 s.", "Together these used 26 vCPU-minutes."]}}